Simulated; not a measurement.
{"formula": "NaRaCuF6", "space_group": "P312", "property": "refractive index and optical absorption", "method": {"name": "r²SCAN by independent particles, moved to HSE06's gap, without excitons, local fields, phonons or spin–orbit coupling", "program": "dft", "known_error": "We have no test on magnets, and in our tests on 54 other crystals with direct gaps over 1.2 eV, it missed the refractive index measured below the gap by 3% on average."}, "notes": ["In a magnet one shift for all transitions is crude, and those within an ion's own shell, which colour many such crystals, are missing.", "Spin–orbit coupling, which is left out, narrows the band gap by an estimated 0.06 eV, and may move the onsets by as much.", "The onsets share the error of HSE06's gap. In our tests on 44 magnetic insulators of 3d metals, HSE06 missed the measured gap, mostly an edge of absorption, by 0.7 eV on average, and was usually too wide.", "The remaining notes are on the crystal's structure and ground state.", "Nearly all the compounds of Ra from which the hull is built are copies of like elements' compounds, so a missing competing phase is likelier than usual.", "r²SCAN can choose the wrong magnetic order, or give one to a crystal that really has none."], "caution": "The crystal's structure or ground state is in some doubt; see the notes after the results.", "structure": {"cell": {"a": 5.569, "c": 5.547}, "sites": [["Na", "1a", 0, 0, 0], ["Ra", "1d", "1/3", "2/3", 0.5], ["Cu", "1e", "2/3", "1/3", 0], ["F", "6l", 0.381, 0.0645, 0.1978]], "relaxed_in": "r²SCAN", "starting_structure": "a guess, made by putting other elements into a known structure and scaling its cell"}, "values": {"refractive_index_at_long_wavelengths": 1.52, "electronic_permittivity": 2.31, "refractive_index_at_589_nm": 1.54, "refractive_index_at_589_nm_by_polarisation": {"across c": 1.54, "along c": 1.55}, "birefringence_at_long_wavelengths": 0.01, "birefringence_at_589_nm": 0.012, "abbe_number": 28, "onset_of_direct_absorption_at_1_per_μm_eV": 4.22, "onset_above_band_gap_eV": 0.0, "onset_of_direct_absorption_at_10_per_μm_eV": 4.29, "direct_absorption_at_589_nm_per_μm": 0, "efficiency_of_an_ideal_solar_cell_0.5_μm_thick_by_direct_absorption_percent": 0.0}, "ground_state": {"method": "r²SCAN", "program": "dft", "energy_above_hull_meV_per_atom": 8, "magnetic_order": "antiferromagnetic"}, "notes_on_the_results": {"notes": ["Every transition is moved up by 1.97 eV, which makes the least direct gap 4.22 eV, as in HSE06. That is also its band gap.", "The transition across r²SCAN's least direct gap is forbidden or nearly so: its Kane energy 2|p|²/m is under 0.01 eV. No transition at that point up to 3.0 eV higher has a mean Kane energy of 1 eV. But absorption is strong just above that gap, so the transition across the least direct gap doesn't describe the edge.", "Up to 11 eV, the mean ε₂, smoothed by 0.1 eV, has peaks of 0.47 at 4.3 eV, 2.6 at 5.3 eV and 5.5 at 6.7 eV.", "The remaining notes are on the crystal's structure and ground state.", "Without a U, the gap in r²SCAN of a compound with moments on an open d shell can be several times too narrow."]}, "run_times": {"this_property": ["HSE06 single point with band energies (18 atoms, 32 k-points, bands at 2 k-points, spin-polarised): 73 s on 32 vCPUs (Intel Xeon).", "r²SCAN single point with independent-particle optics, 2 runs (18 atoms, 196 k-points, spin-polarised): 26 s (1 k-point for the optics, 38 empty bands) and 11 min (71 empty bands, k·p interpolation between the k-points) on 16 vCPUs (Intel Xeon).", "Together these used 3.7 vCPU-hours."]}}